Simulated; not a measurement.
{"series": "Adsorption of oxidants on bare rutile TiO₂(110)", "what_changes": "the oxidant", "about": "These values are gathered from the members' own records, and the series may have further members that aren't given here. A pair of members is compared in the methods that have both. The methods disagree on it if two put it in opposite orders, each by more than any stated margin, and it's otherwise too close to tell if one is within that margin. Signs are counted likewise. A percentage is null where the mean size is within the margin. Agreement between methods doesn't show that they're right.", "quantities": [{"quantity": "adsorption energy, in eV", "methods_and_checks": ["Plane-wave PAW DFT, with one adsorbate in a periodic slab's cell. A learned potential proposed the poses, r²SCAN+rVV10 relaxed the best, and the other functionals took its lowest structure, which they relaxed again on metals and left as it was elsewhere, so another form may be lower in them. Each value is for the lowest structure found in which the adsorbate stays whole, counted from the clean slab and the free adsorbate, and is negative for binding. A member that reacted in every start, or in effect in its lowest structure, is missing. Reactions weren't searched for and no barrier was calculated, so a member with no remark on a lower product may be only metastable too. Members can also differ in their cell, as each one's coverage shows, and unlike surfaces in their slab's thickness and in how fully they're ended."], "members": [{"member": "H2O", "note": "0.9 per nm²; O bonded to the surface's Ti at 2.19 Å, hydrogen-bonded", "r²SCAN+rVV10": -1.13, "rev-vdW-DF2": -0.97, "RPBE-D3": -0.85, "HSE06-D3": -1.06, "ωB97M-V": -1.11}, {"member": "H2O2", "note": "0.9 per nm²; O bonded to the surface's Ti at 2.20 Å, hydrogen-bonded", "r²SCAN+rVV10": -1.24, "rev-vdW-DF2": -1.07, "RPBE-D3": -0.88, "HSE06-D3": -1.11, "ωB97M-V": -1.17}, {"member": "O2", "note": "0.9 per nm²; O bonded to the surface's Ti at 2.56 Å; its class is unchecked against measurements", "r²SCAN+rVV10": -0.28, "rev-vdW-DF2": -0.2, "RPBE-D3": -0.11, "HSE06-D3": -0.2, "ωB97M-V": -0.26}, {"member": "O3", "note": "0.9 per nm²; O bonded to the surface's Ti at 2.27 Å; its own record has a doubt", "r²SCAN+rVV10": -0.9, "rev-vdW-DF2": -0.75, "RPBE-D3": -0.4, "HSE06-D3": -0.45}, {"member": "N2O", "note": "0.9 per nm²; O bonded to the surface's Ti at 2.43 Å", "r²SCAN+rVV10": -0.52, "rev-vdW-DF2": -0.39, "RPBE-D3": -0.31, "HSE06-D3": -0.49, "ωB97M-V": -0.57}], "agreement": {"margin": 0.05, "all methods": {"on_each_member's_sign": {"agree": 5, "disagree": 0}, "on_each_pair's_order": {"agree": 8, "disagree": 0, "too_close_to_tell": 2}}, "rev-vdW-DF2 against r²SCAN+rVV10": {"on_each_member's_sign": {"agree": 5, "disagree": 0}, "on_each_pair's_order": {"agree": 10, "disagree": 0}, "mean_difference": 0.138, "mean_absolute_difference_as_percent_of_the_mean_size": 17.0, "mean_absolute_difference_in_changes_between_members_as_percent_of_their_mean_size": 8.3}, "RPBE-D3 against r²SCAN+rVV10": {"on_each_member's_sign": {"agree": 5, "disagree": 0}, "on_each_pair's_order": {"agree": 9, "disagree": 0, "too_close_to_tell": 1}, "mean_difference": 0.304, "mean_absolute_difference_as_percent_of_the_mean_size": 37.3, "mean_absolute_difference_in_changes_between_members_as_percent_of_their_mean_size": 32.0}, "HSE06-D3 against r²SCAN+rVV10": {"on_each_member's_sign": {"agree": 5, "disagree": 0}, "on_each_pair's_order": {"agree": 8, "disagree": 0, "too_close_to_tell": 2}, "mean_difference": 0.152, "mean_absolute_difference_as_percent_of_the_mean_size": 18.7, "mean_absolute_difference_in_changes_between_members_as_percent_of_their_mean_size": 35.6}, "ωB97M-V against r²SCAN+rVV10": {"on_each_member's_sign": {"agree": 4, "disagree": 0}, "on_each_pair's_order": {"agree": 6, "disagree": 0}, "mean_difference": 0.015, "mean_absolute_difference_as_percent_of_the_mean_size": 5.0, "mean_absolute_difference_in_changes_between_members_as_percent_of_their_mean_size": 10.3}}}]}